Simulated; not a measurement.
{"formula": "FrMnP", "space_group": "P4/nmm", "property": "magnetic ground state among collinear orders", "method": {"name": "r²SCAN+rVV10", "program": "dft", "known_error": "On insulators without a U in our tests, it told rightly whether a magnet has a net moment or is an antiferromagnet in 124 of 135, missed measured ordered moments by 0.4 μB on average, and gave an order to 9 of 22 that really have none."}, "notes": ["The moments are spins alone, and a site's is that within a sphere whose radius is about 0.4 of its atom's shortest bond.", "The values with spin–orbit coupling rest on a further run, with no atom moved and the spins started along c. All the others leave it out.", "Nearly all the compounds of Fr from which the hull is built are copies of like elements' compounds, so a missing competing phase is likelier than usual.", "Without a U, the gap in r²SCAN+rVV10 of a compound with moments on an open d shell can be several times too narrow."], "caution": "Some of these results are doubtful; see the notes after them.", "values": {"magnetic_order": "antiferromagnetic", "kind_of_order_is_decided_in_this_method": true, "net_moment_μB_per_formula_unit": 0.0, "site_moments_μB": {"Mn": [3.87, -3.87]}, "with_spin_orbit": {"sizes_of_spin_moments_μB": {"Mn": 3.86}}, "without_it_on_the_same_k_points": {"sizes_of_spin_moments_μB": {"Mn": 3.87}}, "list_of_orders": [{"order": "the ground state's order (spins opposed in all of the Mn–Mn pairs at 2.98 Å and all at 9.44 Å)", "energy_meV_per_magnetic_atom": -482}, {"order": "spins opposed in all of the Mn–Mn pairs at 2.98 Å and none at 9.44 Å", "energy_meV_per_magnetic_atom": -481}, {"order": "spins opposed in half of the Mn–Mn pairs at 2.98 Å and all at 9.44 Å", "energy_meV_per_magnetic_atom": -373}, {"order": "spins opposed in half of the Mn–Mn pairs at 2.98 Å and none at 9.44 Å", "energy_meV_per_magnetic_atom": -306}, {"order": "parallel spins", "energy_meV_per_magnetic_atom": 0}]}, "structure": {"origin_choice": 2, "cell": {"a": 4.217, "c": 9.441}, "sites": [["Fr", "2c", 0.25, 0.25, 0.3386], ["Mn", "2a", 0.75, 0.25, 0], ["P", "2c", 0.25, 0.25, 0.8616]], "relaxed_in": "r²SCAN+rVV10", "starting_structure": "a guess, made by putting other elements into another crystal's structure, with its cell estimated from like compounds, by learned potentials and a fit to DFT's volumes"}, "ground_state": {"method": "r²SCAN+rVV10", "program": "dft", "energy_above_hull_meV_per_atom": 0}, "notes_on_the_results": {"notes": ["By their coarse meshes of k-points, the list's energies can be several meV off.", "The crystal's relaxation moved far from the starting structure.", "Spins are opposed in all of the Mn–Mn pairs at 2.98 Å and in none at 4.22 Å.", "This is the lowest state found from 19 collinear starts. The list's distances and energies, per Mn, are from rougher runs with fewer k-points, on one structure close to the final one. With the two compared states relaxed and with the full k-points, this state lies 461 meV per Mn below parallel spins. The list leaves out further states, from +1.5 up. In the list, the state at 0 is a metal."]}}